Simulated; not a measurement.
{"series": "Reactions with H2O in the gas: addition, by its H–OH, at a precursor's O", "what_changes": "the precursor, which may be a fragment of one or the product of its earlier exchanges, and may never have been made", "about": "These values are gathered from the members' own records, and the series may have further members that aren't given here. A pair of members is compared in the methods that have both. The methods disagree on it if two put it in opposite orders, each by more than any stated margin, and it's otherwise too close to tell if one is within that margin. Signs are counted likewise. A percentage is null where the mean size is within the margin. Agreement between methods doesn't show that they're right.", "quantities": [{"quantity": "the reaction's enthalpy at 298 K, in kJ/mol", "methods_and_checks": ["Single points in def2-TZVPD in PySCF, on ωB97X-D3(BJ) structures (or in a few cases ωB97X-V's) that the learned potential OrbMol-v2 proposed, with harmonic thermal terms. Each is one reaction of free molecules in the gas, which was listed by rule, and the pair may react faster in another way. Against measurements on small molecules, ωB97M-V missed three of our five marks. Its reaction enthalpies are off by 7 kJ/mol on average (8%) in 27 cases with no transition metal, which passed, and by 20 (24%) in 14 with one, which missed. Its 16 rates of abstraction are off threefold on average, which passed. Its 12 other rates are off twentyfold, and their changes between like cases by 106%, which missed. The worst are its only two of transition metals: Ti(NMe2)4 with NH3 is ten million times too slow, for no known reason, and Fe(CO)4 with H2, which changes spin, 20,000 times too fast. Its 20 activation energies are off by 7 kJ/mol (42%), which missed. In that order CCSD(T), which lacks that Ti case, is off by 6%, 16%, elevenfold, eightfold and 21%. Four more cases have no calculated rate. Nearly all the rates are of silanes and germanes, and none is of Mo, W, Ru, Rh or Ir, nor of an exchange between centres, a silylation, an addition to an oxo or a transfer of O."], "members": [{"member": "CrO2Cl2 + H2O → CrO(OH)2Cl2", "note": "Its own record has doubts.", "ωB97M-V": 90.5, "PW6B95-D3(BJ)": 83.5, "PBE0-D3(BJ)": 80.7, "r²SCAN-D4": 61.2}, {"member": "MoO2Br2 + H2O → MoO(OH)2Br2", "note": "Its own record has doubts.", "ωB97M-V": 2.1, "PW6B95-D3(BJ)": 3.3, "PBE0-D3(BJ)": 0.1, "r²SCAN-D4": -9.3}, {"member": "MoO2Cl2 + H2O → MoO(OH)2Cl2", "note": "Its own record has doubts.", "ωB97M-V": 3.0, "PW6B95-D3(BJ)": 3.7, "PBE0-D3(BJ)": 0.8, "r²SCAN-D4": -9.8}, {"member": "MoO2F2 + H2O → MoO(OH)2F2", "note": "Its own record has doubts.", "ωB97M-V": -16.5, "PW6B95-D3(BJ)": -14.7, "PBE0-D3(BJ)": -17.2, "r²SCAN-D4": -30.4}, {"member": "MoO2I2 + H2O → MoO(OH)2I2", "note": "Its own record has doubts.", "ωB97M-V": -0.2, "PW6B95-D3(BJ)": 2.7, "PBE0-D3(BJ)": -0.8, "r²SCAN-D4": -8.6}, {"member": "MoOCl3 + H2O → Mo(OH)2Cl3", "note": "Its own record has doubts.", "ωB97M-V": 2.0, "PW6B95-D3(BJ)": 2.0, "PBE0-D3(BJ)": -1.4, "r²SCAN-D4": -11.7}, {"member": "MoOCl4 + H2O → Mo(OH)2Cl4", "note": "Its own record has doubts.", "ωB97M-V": 62.6, "PW6B95-D3(BJ)": 52.9, "PBE0-D3(BJ)": 50.9, "r²SCAN-D4": 32.3}, {"member": "MoOF4 + H2O → Mo(OH)2F4", "note": "Its own record has doubts.", "ωB97M-V": 43.5, "PW6B95-D3(BJ)": 37.7, "PBE0-D3(BJ)": 36.3, "r²SCAN-D4": 16.5}, {"member": "OsO4 + H2O → OsO3(OH)2", "note": "Its own record has doubts.", "ωB97M-V": 76.4, "PW6B95-D3(BJ)": 74.0, "PBE0-D3(BJ)": 72.0, "r²SCAN-D4": 59.8}, {"member": "RuO4 + H2O → RuO3(OH)2", "note": "Its own record has doubts.", "ωB97M-V": 104.1, "PW6B95-D3(BJ)": 100.5, "PBE0-D3(BJ)": 99.8, "r²SCAN-D4": 83.8}, {"member": "RuOF4 + H2O → Ru(OH)2F4 (Ru(OH)2F4 as a triplet)", "note": "Its own record has doubts.", "ωB97M-V": 70.8, "PW6B95-D3(BJ)": 64.7, "PBE0-D3(BJ)": 53.2, "r²SCAN-D4": 19.8}, {"member": "VOCl3 + H2O → V(OH)2Cl3", "note": "Its own record has doubts.", "ωB97M-V": 81.7, "PW6B95-D3(BJ)": 70.6, "PBE0-D3(BJ)": 69.2, "r²SCAN-D4": 49.3}, {"member": "WO2Cl2 + H2O → WO(OH)2Cl2", "note": "Its own record has doubts.", "ωB97M-V": -43.9, "PW6B95-D3(BJ)": -40.4, "PBE0-D3(BJ)": -42.6, "r²SCAN-D4": -49.0}, {"member": "WOCl4 + H2O → W(OH)2Cl4", "note": "Its own record has doubts.", "ωB97M-V": 10.8, "PW6B95-D3(BJ)": 6.7, "PBE0-D3(BJ)": 5.2, "r²SCAN-D4": -7.8}, {"member": "WOF4 + H2O → W(OH)2F4", "note": "Its own record has doubts.", "ωB97M-V": -21.3, "PW6B95-D3(BJ)": -21.5, "PBE0-D3(BJ)": -21.7, "r²SCAN-D4": -33.9}], "agreement": {"margin": 4.0, "all methods": {"on_each_member's_sign": {"agree": 10, "disagree": 1, "too_close_to_tell": 4}, "on_each_pair's_order": {"agree": 90, "disagree": 2, "too_close_to_tell": 13}}, "PW6B95-D3(BJ) against ωB97M-V": {"on_each_member's_sign": {"agree": 11, "disagree": 0, "too_close_to_tell": 4}, "on_each_pair's_order": {"agree": 95, "disagree": 0, "too_close_to_tell": 10}, "mean_difference": -2.66, "mean_absolute_difference_as_percent_of_the_mean_size": 9.5, "mean_absolute_difference_in_changes_between_members_as_percent_of_their_mean_size": 9.8}, "PBE0-D3(BJ) against ωB97M-V": {"on_each_member's_sign": {"agree": 11, "disagree": 0, "too_close_to_tell": 4}, "on_each_pair's_order": {"agree": 97, "disagree": 0, "too_close_to_tell": 8}, "mean_difference": -5.41, "mean_absolute_difference_as_percent_of_the_mean_size": 13.3, "mean_absolute_difference_in_changes_between_members_as_percent_of_their_mean_size": 11.1}, "r²SCAN-D4 against ωB97M-V": {"on_each_member's_sign": {"agree": 10, "disagree": 1, "too_close_to_tell": 4}, "on_each_pair's_order": {"agree": 90, "disagree": 2, "too_close_to_tell": 13}, "mean_difference": -20.2, "mean_absolute_difference_as_percent_of_the_mean_size": 48.2, "mean_absolute_difference_in_changes_between_members_as_percent_of_their_mean_size": 23.9}}}, {"quantity": "the enthalpy of the fastest path's highest saddle over the free reactants at 298 K, in kJ/mol", "methods_and_checks": ["Single points in def2-TZVPD in PySCF, on ωB97X-D3(BJ) structures (or in a few cases ωB97X-V's) that the learned potential OrbMol-v2 proposed, with harmonic thermal terms. Each is one reaction of free molecules in the gas, which was listed by rule, and the pair may react faster in another way. Against measurements on small molecules, ωB97M-V missed three of our five marks. Its reaction enthalpies are off by 7 kJ/mol on average (8%) in 27 cases with no transition metal, which passed, and by 20 (24%) in 14 with one, which missed. Its 16 rates of abstraction are off threefold on average, which passed. Its 12 other rates are off twentyfold, and their changes between like cases by 106%, which missed. The worst are its only two of transition metals: Ti(NMe2)4 with NH3 is ten million times too slow, for no known reason, and Fe(CO)4 with H2, which changes spin, 20,000 times too fast. Its 20 activation energies are off by 7 kJ/mol (42%), which missed. In that order CCSD(T), which lacks that Ti case, is off by 6%, 16%, elevenfold, eightfold and 21%. Four more cases have no calculated rate. Nearly all the rates are of silanes and germanes, and none is of Mo, W, Ru, Rh or Ir, nor of an exchange between centres, a silylation, an addition to an oxo or a transfer of O."], "members": [{"member": "CrO2Cl2 + H2O → CrO(OH)2Cl2", "note": "Its own record has doubts.", "ωB97M-V": 139.1, "PW6B95-D3(BJ)": 131.7, "PBE0-D3(BJ)": 125.5, "r²SCAN-D4": 105.8}, {"member": "MoO2(acac)2 + H2O → MoO(acac)2(OH)2 (acac is acetylacetonate, C5H7O2)", "note": "Its own record has doubts.", "ωB97M-V": 110.8, "PW6B95-D3(BJ)": 112.3, "PBE0-D3(BJ)": 107.1, "r²SCAN-D4": 85.1}, {"member": "MoO2Br2 + H2O → MoO(OH)2Br2", "note": "Its own record has doubts.", "ωB97M-V": 76.9, "PW6B95-D3(BJ)": 74.4, "PBE0-D3(BJ)": 67.3, "r²SCAN-D4": 56.0}, {"member": "MoO2Cl2 + H2O → MoO(OH)2Cl2", "note": "Its own record has doubts.", "ωB97M-V": 75.7, "PW6B95-D3(BJ)": 73.9, "PBE0-D3(BJ)": 66.7, "r²SCAN-D4": 54.5}, {"member": "MoO2F2 + H2O → MoO(OH)2F2", "note": "Its own record has doubts.", "ωB97M-V": 58.0, "PW6B95-D3(BJ)": 58.9, "PBE0-D3(BJ)": 51.5, "r²SCAN-D4": 37.8}, {"member": "MoO2I2 + H2O → MoO(OH)2I2", "note": "Its own record has doubts.", "ωB97M-V": 76.3, "PW6B95-D3(BJ)": 73.0, "PBE0-D3(BJ)": 66.5, "r²SCAN-D4": 57.2}, {"member": "MoOCl3 + H2O → Mo(OH)2Cl3", "note": "Its own record has doubts.", "ωB97M-V": 77.8, "PW6B95-D3(BJ)": 75.0, "PBE0-D3(BJ)": 67.9, "r²SCAN-D4": 55.7}, {"member": "MoOCl4 + H2O → Mo(OH)2Cl4", "note": "Its own record has doubts.", "ωB97M-V": 123.2, "PW6B95-D3(BJ)": 114.0, "PBE0-D3(BJ)": 108.9, "r²SCAN-D4": 90.8}, {"member": "MoOF4 + H2O → Mo(OH)2F4", "note": "Its own record has doubts.", "ωB97M-V": 108.1, "PW6B95-D3(BJ)": 103.5, "PBE0-D3(BJ)": 97.6, "r²SCAN-D4": 78.6}, {"member": "OsO4 + H2O → OsO3(OH)2", "note": "Its own record has doubts.", "ωB97M-V": 112.0, "PW6B95-D3(BJ)": 112.2, "PBE0-D3(BJ)": 105.4, "r²SCAN-D4": 93.4}, {"member": "RuO4 + H2O → RuO3(OH)2", "note": "Its own record has doubts.", "ωB97M-V": 130.9, "PW6B95-D3(BJ)": 128.9, "PBE0-D3(BJ)": 123.0, "r²SCAN-D4": 106.8}, {"member": "RuOF4 + H2O → Ru(OH)2F4 (Ru(OH)2F4 as a triplet)", "note": "Its own record has doubts.", "ωB97M-V": 109.1, "PW6B95-D3(BJ)": 109.1, "PBE0-D3(BJ)": 90.5, "r²SCAN-D4": 73.5}, {"member": "VOCl3 + H2O → V(OH)2Cl3", "note": "Its own record has doubts.", "ωB97M-V": 141.0, "PW6B95-D3(BJ)": 129.7, "PBE0-D3(BJ)": 123.8, "r²SCAN-D4": 103.1}, {"member": "WO2Cl2 + H2O → WO(OH)2Cl2", "note": "Its own record has doubts.", "ωB97M-V": 46.4, "PW6B95-D3(BJ)": 47.5, "PBE0-D3(BJ)": 40.4, "r²SCAN-D4": 31.7}, {"member": "WOCl4 + H2O → W(OH)2Cl4", "note": "Its own record has doubts.", "ωB97M-V": 89.6, "PW6B95-D3(BJ)": 85.1, "PBE0-D3(BJ)": 79.6, "r²SCAN-D4": 66.6}, {"member": "WOF4 + H2O → W(OH)2F4", "note": "Its own record has doubts.", "ωB97M-V": 66.7, "PW6B95-D3(BJ)": 66.0, "PBE0-D3(BJ)": 60.6, "r²SCAN-D4": 48.1}], "agreement": {"margin": 4.0, "all methods": {"on_each_member's_sign": {"agree": 16, "disagree": 0}, "on_each_pair's_order": {"agree": 103, "disagree": 1, "too_close_to_tell": 16}}, "PW6B95-D3(BJ) against ωB97M-V": {"on_each_member's_sign": {"agree": 16, "disagree": 0}, "on_each_pair's_order": {"agree": 103, "disagree": 0, "too_close_to_tell": 17}, "mean_difference": -2.9, "mean_absolute_difference_as_percent_of_the_mean_size": 3.5, "mean_absolute_difference_in_changes_between_members_as_percent_of_their_mean_size": 12.3}, "PBE0-D3(BJ) against ωB97M-V": {"on_each_member's_sign": {"agree": 16, "disagree": 0}, "on_each_pair's_order": {"agree": 103, "disagree": 0, "too_close_to_tell": 17}, "mean_difference": -9.96, "mean_absolute_difference_as_percent_of_the_mean_size": 10.3, "mean_absolute_difference_in_changes_between_members_as_percent_of_their_mean_size": 13.6}, "r²SCAN-D4 against ωB97M-V": {"on_each_member's_sign": {"agree": 16, "disagree": 0}, "on_each_pair's_order": {"agree": 104, "disagree": 0, "too_close_to_tell": 16}, "mean_difference": -24.8, "mean_absolute_difference_as_percent_of_the_mean_size": 25.7, "mean_absolute_difference_in_changes_between_members_as_percent_of_their_mean_size": 22.9}}}]}